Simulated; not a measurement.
{"formula": "FrCuCrTe3", "space_group": "P2_1/m", "property": "Bader charges", "method": {"name": "r²SCAN+rVV10, with Bader's analysis of the density", "program": "our DFT code", "known_error": "In our tests on over 100 crystals, our DFT code's and VASP's mean charges of an element differed by 0.01 e in the median, and by about 0.3 e at most, in perchlorates, where our DFT code's match a calculation with all the electrons."}, "notes": ["Sites are numbered by element in the order of the structure's list, and are given only where an element's atoms differ by 0.05 e or more.", "A Bader charge is not an oxidation state: in a salt it's usually smaller, and in an alloy it also counts how the atoms share the space.", "Our own script averages the atoms' charges, and gives any maximum of the density on a bond between two like atoms of a non-metal or metalloid to those atoms.", "Electrons between the atoms, as in an electride, count as an atom's unless the density has a maximum there.", "The values leave out spin–orbit coupling.", "The remaining notes are on the crystal's structure and ground state.", "Nearly all the compounds of Fr from which the hull is built are copies of like elements' compounds, so a missing competing phase is likelier than usual.", "r²SCAN+rVV10 can give a metal moments that are too large, or that the real one lacks, and can choose the wrong order."], "caution": "The crystal's structure or ground state is in some doubt; see the notes after the results.", "values": {"mean_charges_e": {"Fr": 0.77, "Cu": 0.21, "Cr": 1.01, "Te": -0.66}, "charges_of_unlike_sites_e": {"Te1": -0.69, "Te2": -0.55, "Te3": -0.76}, "mean_basin_volumes_Å3": {"Fr": 43.0, "Cu": 14.6, "Cr": 12.1, "Te": 38.9}}, "structure": {"cell": {"a": 9.877, "b": 4.022, "c": 10.599, "beta": 116.56}, "sites": [["Fr", "2e", 0.0239, 0.25, 0.2586], ["Cu", "2e", 0.5168, 0.25, 0.5901], ["Cr", "2e", 0.4752, 0.25, 0.1518], ["Te", "2e", 0.3433, 0.25, 0.8641], ["Te", "2e", 0.6617, 0.25, 0.4381], ["Te", "2e", 0.7157, 0.25, 0.8521]], "relaxed_in": "r²SCAN+rVV10", "starting_structure": "a guess, made by putting other elements into another crystal's structure, with its cell estimated from like compounds, by learned potentials and a fit to DFT's volumes"}, "ground_state": {"method": "r²SCAN+rVV10", "program": "our DFT code", "energy_above_hull_meV_per_atom": 9, "magnetic_order": "ferromagnetic", "kind_of_order_is_decided_in_this_method": false}, "notes_on_the_results": {"notes": ["The remaining notes are on the crystal's structure and ground state.", "The magnetic order is undecided, since the lowest states are too close to rank with confidence."]}, "run_times": {"this_property": ["Our DFT code, r²SCAN+rVV10 single point with Bader charges (12 atoms, 240 k-points, spin-polarised): 2.2 min on 16 vCPUs (Intel Xeon)."]}}